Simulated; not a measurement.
{"material": "Pnma LaYO₃(100) on Fm-3m MgO(100)", "family": "junctions of semiconductors and insulators", "design": {"substrate": "MgO", "film": "LaYO3", "fit": 1}, "method": "One abrupt interface between two stoichiometric slabs in vacuum, at 0 K, with the film strained to the substrate. Indices are on the axes of each space group's standard setting. Each crystal was relaxed beforehand in r²SCAN+rVV10 in VASP. The learned potential PET-MAD ranked its faces and endings, and with D3 chose the arrangement, and but for magnetic metals and some other magnets set the film's thinning and inner displacements and each slab's far face, which DFT holds as they are. r²SCAN+rVV10 in our DFT code (PAW, 480 eV, dipole correction) relaxed up to 6 Å on each side of the interface, and the same atoms of each slab alone, for up to three pairs of endings. The values are those of the pair with the highest work of separation less the cost of its two cuts, which is the potential's less what the bare slabs gain in DFT. Band edges are those of the unstrained bulk crystals in HSE06, plus any spin–orbit shift from r²SCAN in VASP, lined up by the atoms' potentials in each slab's middle, and followed to the interface along any field there.", "check_against_measurements": {"summary": "The valence offsets were compared with published measurements on 103 pairs, whatever face was measured, and the conduction offsets on 40, many of them derived from measured gaps. They were 0.91 and 0.93 eV off (root mean square). Half of the valence offsets were within 0.38 eV, but 19 missed by over 1 eV, and the worst by 3.9 eV. Sorted afterwards, those with a face that is said to be made neutral by a partly filled plane, or with a warning of a field, did no better than predicting no change, and those with a gap of over 6 eV were about 1.2 eV off. The work and the dipole are unchecked. About a fifth of the library was added after this comparison: most of its magnets, ordered alloys and semimetals, every crystal of over 24 atoms, and those with Pr, Nd or a noble gas.", "properties": {"valence offset": {"bar": "missed, with a mean error in a change of 0.92 eV, against a bar of 0.35 and 1.76 for predicting no change", "least_change_taken_as_resolved": "0.95 eV"}, "conduction offset": {"bar": "missed, with a mean error in a change of 0.70 eV, against a bar of 0.35 and 1.42 for predicting no change", "least_change_taken_as_resolved": "0.95 eV"}}}, "known_limit": "Our DFT code often warns that a k-mesh, which is shifted off Γ, lacks the crystal's symmetry. For 107 bulk crystals with that warning, the HSE06 gaps were within 0.1 eV of VASP's. Its effect on the slabs is untested.", "warnings": ["Nothing tests how far the two crystals would react in time, or whether this interface could be grown. Other faces, endings or oxygen contents can give very different values."], "substrate": {"formula": "MgO", "space_group": "Fm-3m", "lattice_lengths_A": [4.185, 4.185, 4.185], "face": "(100)", "cells_in_the_ending": 1, "outer_planes_before_relaxing": "MgO, MgO at 2.1 Å", "on_the_relaxed_bare_face": "each element's outermost atom lies at a depth of 0.0 Å for O and 0.0 Å for Mg", "hse06_gap_eV": 6.69, "r2scan_rvv10_gap_without_spin_orbit_coupling_eV": 5.78, "spin_orbit_coupling_included": false, "bare_ionisation_energy_eV": 6.3, "bare_electron_affinity_eV": -0.39}, "film": {"formula": "LaYO3", "space_group": "Pnma", "lattice_lengths_A": [6.075, 8.487, 5.868], "face": "(100)", "cells_in_the_ending": 1, "outer_planes_before_relaxing": "O₂, LaO at 0.8 Å, Y₂ at 1.2 Å, LaO at 1.5 Å", "on_the_relaxed_bare_face": "each element's outermost atom lies at a depth of 0.0 Å for O, 0.7 Å for La and 0.8 Å for Y", "note": "The lattice lengths are the unstrained crystal's, and the bare levels the strained film's.", "hse06_gap_eV": 6.36, "r2scan_rvv10_gap_without_spin_orbit_coupling_eV": 4.99, "spin_orbit_coupling_included": true, "bare_ionisation_energy_eV": 6.49, "bare_electron_affinity_eV": 0.13}, "fit": "1 cell of LaYO₃(100) on 6 of MgO(100), with [001] along [011], in 52.5 Å² and 168 atoms; the film is strained by +4.6% and +0.9% in the plane and −1.9% along its normal", "values": {"valence_offset_eV": -0.08, "conduction_offset_eV": -0.42, "work_of_separation_J_per_m2": 0.89, "shortest_distance_across_A": 2.03, "interface_dipole_eV": 0.11, "alignment": "between types I and II, as the two valence edges are nearly level"}, "standard_errors": {}, "definitions": {"valence_offset_eV": "The film's valence edge less the substrate's.", "conduction_offset_eV": "The film's conduction edge less the substrate's.", "work_of_separation_J_per_m2": "The energy to part the interface into two relaxed slabs, with the film still strained.", "shortest_distance_across_A": "The shortest distance between an atom of the substrate and one of the film.", "interface_dipole_eV": "How far joining raises the film's levels against the substrate's, from where a common vacuum level puts them."}, "search": ["the learned potential PET-MAD, with D3's dispersion, relaxed 32 placings, and has a work of separation of 1.03 J/m² for this one", "MgO ends, before relaxing and in one cell of its face, in MgO, MgO at 2.1 Å", "LaYO₃ ends, before relaxing and in one cell of its face, in O₂, LaO at 0.8 Å, Y₂ at 1.2 Å, LaO at 1.5 Å"], "other_endings": [], "bonding": "shortest distance across 2.03 Å (O–Mg, the film's atom first); contacts within 1.17 times their covalent radii and 0.7 Å of both atoms' shortest: O–Mg 3.8 per nm² at 2.03–2.05 Å, Y–O 1.9 per nm² at 2.89 Å, La–O 1.9 per nm² at 2.91 Å, La–Mg 3.8 per nm² at 3.24–3.57 Å, Y–Mg 3.8 per nm² at 3.37–3.43 Å", "structure": {"cell_A": [[5.918, 0.0, 0.0], [0.0, 8.877, 0.0], [0.0, 0.0, 50.4]], "symbols": "Mg O Mg O Mg O Mg O Mg O Mg O Mg O Mg O Mg O Mg O Mg O Mg O Mg O Mg O Mg O Mg O Mg O Mg O Mg O Mg O Mg O Mg O Mg O Mg O Mg O Mg O Mg O Mg O Mg O Mg O Mg O Mg O Mg O Mg O Mg O Mg O Mg O Mg O Mg O Mg O Mg O Mg O Mg O Mg O Mg O Mg O Mg O Mg O Mg O Mg O Mg O Mg O Mg O Mg O O O O La Y Y La O O O O O O La Y Y La O O O O O O La Y Y La O O O O O O La Y Y La O O O O O O La Y Y La O O O O O O La Y Y La O O O", "substrate_atoms": 108, "positions_from_the_learned_potential_A": [[5.92, 8.88, 7.52], [1.48, 1.48, 7.51], [1.48, 1.48, 9.61], [5.92, 8.88, 9.63], [2.96, 2.96, 11.71], [1.48, 1.48, 11.72], [1.48, 1.48, 13.81], [0.0, 2.96, 13.81], [0.0, 0.0, 15.9], [1.48, 1.48, 15.9], [1.48, 1.48, 17.99], [2.96, 0.0, 17.99], [0.0, 0.0, 20.09], [1.48, 1.48, 20.07], [1.46, 1.49, 22.21], [0.02, 8.87, 22.17], [0.03, 0.01, 24.47], [1.51, 1.49, 24.3], [5.92, 2.96, 7.52], [1.48, 4.44, 7.51], [1.48, 4.44, 9.61], [5.92, 2.96, 9.63], [2.96, 5.92, 11.71], [1.48, 4.44, 11.72], [1.48, 4.44, 13.81], [0.0, 5.92, 13.81], [0.0, 2.96, 15.9], [1.48, 4.44, 15.9], [1.48, 4.44, 17.99], [2.96, 2.96, 17.99], [0.0, 2.96, 20.09], [1.48, 4.44, 20.07], [1.48, 4.42, 22.18], [0.0, 2.98, 22.17], [0.03, 3.0, 24.5], [1.51, 4.5, 24.23], [5.92, 5.92, 7.52], [1.48, 7.4, 7.51], [1.48, 7.4, 9.61], [5.92, 5.92, 9.63], [2.96, 8.88, 11.71], [1.48, 7.4, 11.72], [1.48, 7.4, 13.81], [0.0, 8.88, 13.81], [0.0, 5.92, 15.9], [1.48, 7.4, 15.9], [1.48, 7.4, 17.99], [2.96, 5.92, 17.99], [5.92, 5.92, 20.08], [1.48, 7.4, 20.07], [1.47, 7.4, 22.17], [5.9, 5.92, 22.16], [5.88, 5.89, 24.18], [1.5, 7.32, 24.35], [2.96, 8.88, 7.52], [4.44, 1.48, 7.51], [4.44, 1.48, 9.61], [2.96, 8.88, 9.63], [5.92, 2.96, 11.71], [4.44, 1.48, 11.72], [4.44, 1.48, 13.81], [2.96, 2.96, 13.81], [2.96, 0.0, 15.9], [4.44, 1.48, 15.9], [4.44, 1.48, 17.99], [5.92, 8.88, 17.99], [2.96, 0.01, 20.09], [4.44, 1.48, 20.08], [4.48, 1.48, 22.21], [2.95, 8.87, 22.16], [2.96, 0.02, 24.18], [4.45, 1.46, 24.25], [2.96, 2.96, 7.52], [4.44, 4.44, 7.51], [4.44, 4.44, 9.61], [2.96, 2.96, 9.63], [5.92, 5.92, 11.71], [4.44, 4.44, 11.72], [4.44, 4.44, 13.81], [2.96, 5.92, 13.81], [2.96, 2.96, 15.9], [4.44, 4.44, 15.9], [4.44, 4.44, 17.99], [5.92, 2.96, 17.99], [2.96, 2.95, 20.09], [4.44, 4.44, 20.07], [4.44, 4.41, 22.17], [2.97, 2.96, 22.17], [2.97, 2.91, 24.28], [4.38, 4.46, 24.36], [2.96, 5.92, 7.52], [4.44, 7.4, 7.51], [4.44, 7.4, 9.61], [2.96, 5.92, 9.63], [5.92, 8.88, 11.71], [4.44, 7.4, 11.72], [4.44, 7.4, 13.81], [2.96, 8.88, 13.81], [2.96, 5.92, 15.9], [4.44, 7.4, 15.9], [4.44, 7.4, 17.99], [5.92, 5.92, 17.99], [2.96, 5.92, 20.09], [4.44, 7.4, 20.07], [4.45, 7.42, 22.17], [2.97, 5.93, 22.14], [2.97, 5.92, 24.17], [4.41, 7.4, 24.29], [3.33, 4.32, 42.89], [3.32, 8.45, 42.89], [0.49, 6.38, 42.4], [3.99, 1.95, 42.19], [1.29, 8.5, 42.1], [1.29, 4.27, 42.1], [4.13, 6.39, 42.03], [1.74, 1.94, 41.9], [5.38, 3.46, 40.94], [5.38, 0.43, 40.93], [2.19, 4.75, 40.25], [2.19, 8.02, 40.25], [4.8, 6.38, 39.61], [0.93, 1.95, 39.5], [4.09, 8.59, 39.2], [4.09, 4.18, 39.21], [1.22, 6.38, 38.88], [3.35, 1.95, 38.99], [5.82, 3.48, 37.97], [5.82, 0.42, 37.97], [2.86, 4.86, 37.42], [2.86, 7.92, 37.41], [0.33, 6.39, 36.54], [4.2, 1.95, 36.47], [1.1, 8.6, 36.2], [1.1, 4.16, 36.2], [3.93, 6.38, 35.93], [1.88, 1.95, 35.85], [5.26, 3.48, 34.99], [5.26, 0.42, 34.99], [2.31, 4.86, 34.44], [2.3, 7.92, 34.43], [4.83, 6.39, 33.57], [0.97, 1.95, 33.49], [4.06, 8.6, 33.22], [4.06, 4.17, 33.22], [1.24, 6.39, 32.95], [3.29, 1.95, 32.87], [5.82, 3.48, 32.01], [5.82, 0.42, 32.01], [2.86, 4.86, 31.46], [2.86, 7.92, 31.45], [0.38, 6.41, 30.44], [4.18, 1.99, 30.56], [1.12, 8.63, 30.29], [1.11, 4.17, 30.21], [3.93, 6.33, 29.95], [1.83, 1.97, 29.91], [5.06, 3.72, 29.22], [5.2, 0.38, 29.11], [2.32, 4.91, 28.41], [2.34, 8.01, 28.43], [4.73, 6.37, 27.53], [1.14, 1.79, 27.52], [4.19, 8.72, 27.33], [4.18, 4.05, 27.29], [1.07, 6.52, 27.21], [3.38, 1.96, 27.03], [0.17, 3.49, 26.45], [0.25, 8.74, 26.47]], "relaxed_positions_A": [[5.92, 8.88, 7.52], [1.48, 1.48, 7.51], [1.48, 1.48, 9.61], [5.92, 8.88, 9.63], [2.96, 2.96, 11.71], [1.48, 1.48, 11.72], [1.48, 1.48, 13.81], [0.0, 2.96, 13.81], [0.0, 0.0, 15.9], [1.48, 1.48, 15.9], [1.48, 1.48, 17.99], [2.96, 0.0, 17.99], [0.0, 0.0, 20.09], [1.48, 1.48, 20.1], [1.45, 1.49, 22.22], [0.02, 8.86, 22.21], [0.03, 0.01, 24.47], [1.51, 1.49, 24.33], [5.92, 2.96, 7.52], [1.48, 4.44, 7.51], [1.48, 4.44, 9.61], [5.92, 2.96, 9.63], [2.96, 5.92, 11.71], [1.48, 4.44, 11.72], [1.48, 4.44, 13.81], [0.0, 5.92, 13.81], [0.0, 2.96, 15.9], [1.48, 4.44, 15.9], [1.48, 4.44, 17.99], [2.96, 2.96, 17.99], [0.0, 2.96, 20.09], [1.48, 4.44, 20.09], [1.48, 4.42, 22.19], [-0.0, 2.98, 22.2], [0.03, 3.0, 24.51], [1.51, 4.5, 24.25], [5.92, 5.92, 7.52], [1.48, 7.4, 7.51], [1.48, 7.4, 9.61], [5.92, 5.92, 9.63], [2.96, 8.88, 11.71], [1.48, 7.4, 11.72], [1.48, 7.4, 13.81], [0.0, 8.88, 13.81], [0.0, 5.92, 15.9], [1.48, 7.4, 15.9], [1.48, 7.4, 17.99], [2.96, 5.92, 17.99], [5.91, 5.92, 20.08], [1.48, 7.4, 20.09], [1.47, 7.4, 22.18], [5.9, 5.92, 22.18], [5.88, 5.89, 24.19], [1.5, 7.32, 24.4], [2.96, 8.88, 7.52], [4.44, 1.48, 7.51], [4.44, 1.48, 9.61], [2.96, 8.88, 9.63], [5.92, 2.96, 11.71], [4.44, 1.48, 11.72], [4.44, 1.48, 13.81], [2.96, 2.96, 13.81], [2.96, 0.0, 15.9], [4.44, 1.48, 15.9], [4.44, 1.48, 17.99], [5.92, 8.88, 17.99], [2.96, 0.01, 20.09], [4.44, 1.48, 20.1], [4.47, 1.48, 22.23], [2.95, 8.87, 22.18], [2.96, 0.02, 24.19], [4.44, 1.46, 24.29], [2.96, 2.96, 7.52], [4.44, 4.44, 7.51], [4.44, 4.44, 9.61], [2.96, 2.96, 9.63], [5.92, 5.92, 11.71], [4.44, 4.44, 11.72], [4.44, 4.44, 13.81], [2.96, 5.92, 13.81], [2.96, 2.96, 15.9], [4.44, 4.44, 15.9], [4.44, 4.44, 17.99], [5.92, 2.96, 17.99], [2.96, 2.95, 20.09], [4.44, 4.44, 20.09], [4.43, 4.41, 22.17], [2.96, 2.96, 22.19], [2.96, 2.92, 24.27], [4.37, 4.46, 24.41], [2.96, 5.92, 7.52], [4.44, 7.4, 7.51], [4.44, 7.4, 9.61], [2.96, 5.92, 9.63], [5.92, 8.88, 11.71], [4.44, 7.4, 11.72], [4.44, 7.4, 13.81], [2.96, 8.88, 13.81], [2.96, 5.92, 15.9], [4.44, 7.4, 15.9], [4.44, 7.4, 17.99], [5.92, 5.92, 17.99], [2.96, 5.92, 20.08], [4.44, 7.4, 20.09], [4.45, 7.42, 22.18], [2.97, 5.93, 22.16], [2.96, 5.92, 24.18], [4.4, 7.4, 24.33], [3.32, 4.31, 42.89], [3.32, 8.44, 42.89], [0.49, 6.38, 42.4], [3.99, 1.94, 42.19], [1.29, 8.49, 42.1], [1.29, 4.26, 42.1], [4.13, 6.38, 42.03], [1.74, 1.94, 41.9], [5.38, 3.45, 40.94], [5.38, 0.42, 40.93], [2.19, 4.74, 40.25], [2.19, 8.01, 40.25], [4.8, 6.38, 39.61], [0.93, 1.94, 39.5], [4.09, 8.58, 39.2], [4.09, 4.17, 39.2], [1.22, 6.38, 38.88], [3.35, 1.94, 38.99], [5.82, 3.47, 37.96], [5.82, 0.41, 37.96], [2.86, 4.85, 37.41], [2.86, 7.91, 37.41], [0.33, 6.38, 36.54], [4.2, 1.94, 36.47], [1.1, 8.6, 36.2], [1.1, 4.16, 36.2], [3.93, 6.38, 35.93], [1.88, 1.94, 35.85], [5.26, 3.47, 34.99], [5.26, 0.41, 34.99], [2.31, 4.85, 34.44], [2.3, 7.91, 34.43], [4.83, 6.38, 33.56], [0.97, 1.94, 33.49], [4.06, 8.59, 33.22], [4.06, 4.16, 33.22], [1.24, 6.38, 32.95], [3.29, 1.94, 32.87], [5.82, 3.47, 32.01], [5.82, 0.41, 32.01], [2.86, 4.85, 31.46], [2.86, 7.91, 31.45], [0.37, 6.4, 30.49], [4.18, 1.98, 30.53], [1.12, 8.62, 30.28], [1.11, 4.17, 30.2], [3.94, 6.33, 29.93], [1.82, 1.96, 29.93], [5.05, 3.74, 29.23], [5.19, 0.33, 29.13], [2.33, 4.9, 28.42], [2.35, 7.99, 28.43], [4.75, 6.37, 27.54], [1.15, 1.79, 27.51], [4.2, 8.71, 27.32], [4.19, 4.06, 27.27], [1.09, 6.51, 27.16], [3.41, 1.95, 27.11], [0.19, 3.51, 26.48], [0.26, 8.74, 26.49]], "largest_force_eV_per_A": 0.044}, "notes_on_the_results": {"warnings": ["In the slab of LaYO₃, the elements' potentials have shifted from the bulk's by amounts that differ by 0.26 eV, and their mean places its edges."]}, "run_times": ["structure search with the learned potential PET-MAD and D3 (168 atoms): 173 s on 16 vCPUs (Intel Xeon).", "r²SCAN+rVV10 potentials and edges of a bulk crystal in our DFT code, 2 runs (2 to 20 atoms): 6 to 8 s each on 16 vCPUs (AMD EPYC, Intel Xeon).", "HSE06 band edges of a bulk crystal in our DFT code (2 atoms): 4 s on 16 vCPUs (AMD EPYC).", "HSE06 band edges of a bulk crystal in our DFT code (20 atoms): 29 s on 60 vCPUs (AMD EPYC).", "r²SCAN+rVV10 relaxation of a slab in our DFT code, 3 runs (60 to 168 atoms): 79 to 1,036 s each on 16 vCPUs (Intel Xeon).", "r²SCAN+rVV10 single point of a slab in our DFT code, 3 runs (60 to 168 atoms): 50 to 426 s each on 16 vCPUs (AMD EPYC, Intel Xeon)."]}